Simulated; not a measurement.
{"material": "I4₁/amd TiO₂(101) on F-43m BN(110)", "family": "junctions of semiconductors and insulators", "design": {"substrate": "BN F-43m", "film": "TiO2 I4_1/amd", "fit": 1}, "method": "One abrupt interface between two stoichiometric slabs in vacuum, at 0 K, with the film strained to the substrate. Each crystal was relaxed beforehand in r²SCAN+rVV10 in VASP. The learned potential PET-MAD ranked its faces and endings, and with D3 chose the arrangement, and but for a ferromagnet set the film's thinning and inner displacements and each slab's far face, which DFT holds as they are. r²SCAN+rVV10 in our DFT code (PAW, 480 eV, dipole correction) relaxed up to 6 Å on each side of the interface, and the same atoms of each slab alone, for up to three pairs of endings. The values are those of the pair with the highest work of separation less what its two cuts cost in the potential. Band edges are those of the unstrained bulk crystals in HSE06, plus any spin–orbit shift from r²SCAN in VASP, lined up by the atoms' potentials in each slab's middle, and followed to the interface along any field there.", "check_against_measurements": {"summary": "The valence offsets were compared with published measurements on 103 pairs, whatever face was measured, and the conduction offsets on 40, many of them derived from measured gaps. They were 0.91 and 0.93 eV off (root mean square). Half of the valence offsets were within 0.38 eV, but 19 missed by over 1 eV, and the worst by 3.9 eV. Sorted afterwards, those with a face that is said to be made neutral by a partly filled plane, or with a warning of a field, did no better than predicting no change, and those with a gap of over 6 eV were about 1.2 eV off. The work and the dipole are unchecked. About a fifth of the library was added after this comparison: most of its magnets, ordered alloys and semimetals, every crystal of over 24 atoms, and those with Pr, Nd or a noble gas.", "properties": {"valence offset": {"bar": "missed, with a mean error in a change of 0.92 eV, against a bar of 0.35 and 1.76 for predicting no change", "least_change_taken_as_resolved": "0.95 eV"}, "conduction offset": {"bar": "missed, with a mean error in a change of 0.70 eV, against a bar of 0.35 and 1.42 for predicting no change", "least_change_taken_as_resolved": "0.95 eV"}}}, "known_limit": "Our DFT code often warns that a k-mesh, which is shifted off Γ, lacks the crystal's symmetry. For 107 bulk crystals with that warning, the HSE06 gaps were within 0.1 eV of VASP's. Its effect on the slabs is untested.", "warnings": ["Nothing tests whether the two crystals would react, or whether this interface could be grown. Other faces, endings or oxygen contents can give very different values."], "caution": "Some of these results are doubtful; see the notes after them.", "substrate": {"formula": "BN", "space_group": "F-43m", "lattice_lengths_A": [3.611, 3.611, 3.611], "face": "(110)", "cells_in_the_ending": 1, "outer_planes_before_relaxing": "BN, BN at 1.3 Å, BN at 2.6 Å", "hse06_gap_eV": 5.79, "spin_orbit_coupling_included": false, "bare_ionisation_energy_eV": 7.92, "bare_electron_affinity_eV": 2.13}, "film": {"formula": "TiO2", "space_group": "I4_1/amd", "lattice_lengths_A": [3.785, 3.785, 9.516], "face": "(101)", "cells_in_the_ending": 1, "outer_planes_before_relaxing": "O, TiO at 0.8 Å, TiO at 1.5 Å, O at 2.3 Å", "hse06_gap_eV": 3.59, "spin_orbit_coupling_included": false, "bare_ionisation_energy_eV": 8.37, "bare_electron_affinity_eV": 4.77}, "fit": "2 cells of TiO₂(101) on 4 of BN(110), with [010] along [001], in 36.9 Å² and 160 atoms; the film is strained by −0.3% and −4.6% in the plane and +2.9% along its normal", "values": {"valence_offset_eV": -1.82, "conduction_offset_eV": -4.01, "work_of_separation_J_per_m2": 1.39, "shortest_distance_across_A": 1.51, "interface_dipole_eV": -1.37, "alignment": "staggered (type II), with the lower conduction edge in TiO₂ and the higher valence edge in BN"}, "standard_errors": {}, "definitions": {"valence_offset_eV": "The film's valence edge less the substrate's.", "conduction_offset_eV": "The film's conduction edge less the substrate's.", "work_of_separation_J_per_m2": "The energy to part the interface into two relaxed slabs, with the film still strained.", "shortest_distance_across_A": "The shortest distance between an atom of the substrate and one of the film.", "interface_dipole_eV": "How far joining raises the film's levels against the substrate's, from where a common vacuum level puts them."}, "search": ["the learned potential PET-MAD, with D3's dispersion, relaxed 32 placings, and has a work of separation of 1.52 J/m² for this one", "BN ends, before relaxing and in one cell of its face, in BN, BN at 1.3 Å, BN at 2.6 Å", "TiO₂ ends, before relaxing and in one cell of its face, in O, TiO at 0.8 Å, TiO at 1.5 Å, O at 2.3 Å"], "other_endings": [], "bonding": "shortest distance across 1.51 Å (O–B, the film's atom first); contacts within 1.17 times their covalent radii and 0.7 Å of both atoms' shortest: O–B 8.1 per nm² at 1.51–1.65 Å, Ti–N 5.4 per nm² at 2.04–2.05 Å, Ti–B 2.7 per nm² at 2.45 Å", "structure": {"cell_A": [[0.0, 3.611, 0.0], [-10.212, 0.0, 0.0], [0.0, 0.0, 48.0]], "symbols": "B N B N B N B N B N B N B N B N B N B N B N B N B N B N B N B N B N B N B N B N B N B N B N B N B N B N B N B N B N B N B N B N B N B N B N B N B N B N B N B N B N B N B N B N O Ti O O Ti O O Ti O O Ti O O Ti O O Ti O O Ti O O Ti O O Ti O O Ti O O Ti O O Ti O O Ti O O Ti O O Ti O O Ti O O Ti O O Ti O O Ti O O Ti O O Ti O O Ti O O Ti O O Ti O", "substrate_atoms": 88, "positions_from_the_learned_potential_A": [[-7.66, 3.42, 7.08], [-6.38, 2.76, 6.86], [-6.38, 1.8, 8.08], [-7.66, 0.92, 8.1], [-7.66, 3.61, 9.42], [-6.38, 2.71, 9.41], [-6.38, 1.81, 10.68], [-7.66, 0.9, 10.68], [-7.66, 3.61, 11.95], [-6.38, 2.71, 11.95], [-6.38, 1.81, 13.23], [-7.66, 0.9, 13.23], [-7.66, 0.0, 14.51], [-6.38, 2.71, 14.51], [-6.38, 1.81, 15.78], [-7.66, 0.9, 15.78], [-7.65, 3.61, 17.07], [-6.38, 2.7, 17.04], [-6.38, 1.79, 18.35], [-7.66, 0.9, 18.35], [-7.62, 3.52, 19.62], [-6.38, 2.68, 19.53], [-5.11, 3.42, 7.08], [-3.83, 2.76, 6.86], [-3.83, 1.8, 8.08], [-5.11, 0.92, 8.1], [-5.11, 3.61, 9.42], [-3.83, 2.71, 9.41], [-3.83, 1.81, 10.68], [-5.11, 0.9, 10.68], [-5.11, 3.61, 11.95], [-3.83, 2.71, 11.95], [-3.83, 1.81, 13.23], [-5.11, 0.9, 13.23], [-5.11, 0.0, 14.51], [-3.83, 2.71, 14.51], [-3.83, 1.81, 15.78], [-5.11, 0.9, 15.78], [-5.11, 3.6, 17.06], [-3.83, 2.7, 17.05], [-3.82, 1.78, 18.34], [-5.1, 0.89, 18.35], [-5.14, 3.47, 19.55], [-3.82, 2.69, 19.56], [-2.55, 3.42, 7.08], [-1.28, 2.76, 6.86], [-1.28, 1.8, 8.08], [-2.55, 0.92, 8.1], [-2.55, 3.61, 9.42], [-1.28, 2.71, 9.41], [-1.28, 1.81, 10.68], [-2.55, 0.9, 10.68], [-2.55, 3.61, 11.95], [-1.28, 2.71, 11.95], [-1.28, 1.81, 13.23], [-2.55, 0.9, 13.23], [-2.55, 0.0, 14.51], [-1.28, 2.71, 14.51], [-1.28, 1.81, 15.78], [-2.55, 0.9, 15.78], [-2.56, 0.0, 17.06], [-1.28, 2.71, 17.04], [-1.3, 1.82, 18.36], [-2.55, 0.91, 18.34], [-2.53, 3.58, 19.64], [-1.25, 2.78, 19.56], [-0.0, 3.42, 7.08], [-8.94, 2.76, 6.86], [-8.94, 1.8, 8.08], [-0.0, 0.92, 8.1], [-10.21, 3.61, 9.42], [-8.94, 2.71, 9.41], [-8.94, 1.81, 10.68], [-10.21, 0.9, 10.68], [0.0, 3.61, 11.95], [-8.94, 2.71, 11.95], [-8.94, 1.81, 13.23], [-10.21, 0.9, 13.23], [-10.21, 0.0, 14.51], [-8.94, 2.71, 14.51], [-8.94, 1.81, 15.78], [0.0, 0.9, 15.78], [-0.0, 3.61, 17.02], [-8.94, 2.71, 17.05], [-8.92, 1.78, 18.34], [-0.01, 0.94, 18.31], [-0.03, 3.46, 19.29], [-8.97, 2.76, 19.55], [-6.79, 1.58, 41.14], [-5.14, 1.58, 40.37], [-4.56, 3.39, 40.68], [-3.26, 1.58, 39.57], [-2.75, 3.38, 39.65], [-6.03, 1.58, 38.81], [-3.09, 3.38, 37.58], [-6.46, 1.58, 36.85], [-5.98, 3.39, 36.77], [-4.56, 1.58, 36.04], [-4.11, 3.38, 35.91], [-7.43, 1.59, 35.22], [-4.5, 3.37, 33.98], [-2.71, 3.38, 33.28], [-7.37, 3.38, 33.15], [-5.96, 1.58, 32.42], [-5.51, 3.38, 32.3], [-3.72, 3.4, 31.6], [-5.89, 3.37, 30.36], [-4.11, 3.38, 29.66], [-3.66, 1.58, 29.53], [-7.35, 1.58, 28.81], [-6.9, 3.38, 28.68], [-5.12, 3.4, 27.98], [-7.29, 3.37, 26.74], [-5.5, 3.38, 26.04], [-4.97, 1.62, 25.98], [-3.69, 3.43, 25.04], [-3.16, 1.61, 25.06], [-6.49, 0.11, 24.44], [-3.29, 1.85, 22.99], [-6.6, 0.17, 22.48], [-5.91, 2.01, 22.54], [-5.07, 0.28, 21.11], [-4.25, 1.94, 21.43], [-2.62, 0.74, 20.92], [-1.68, 3.39, 41.14], [-0.03, 3.38, 40.37], [-9.67, 1.58, 40.68], [-8.36, 3.38, 39.57], [-7.86, 1.58, 39.65], [-0.92, 3.38, 38.81], [-8.2, 1.58, 37.58], [-1.35, 3.39, 36.85], [-0.87, 1.58, 36.77], [-9.67, 3.38, 36.04], [-9.22, 1.58, 35.91], [-2.33, 3.4, 35.22], [-9.6, 1.56, 33.98], [-7.82, 1.58, 33.28], [-2.26, 1.58, 33.15], [-0.85, 3.38, 32.42], [-0.4, 1.58, 32.3], [-8.83, 1.59, 31.6], [-0.79, 1.56, 30.36], [-9.21, 1.58, 29.66], [-8.76, 3.38, 29.53], [-2.25, 3.38, 28.81], [-1.8, 1.58, 28.68], [-0.01, 1.59, 27.98], [-2.18, 1.56, 26.74], [-0.4, 1.58, 26.04], [-10.1, 3.34, 25.96], [-8.8, 1.53, 25.09], [-8.27, 3.35, 25.09], [-1.4, 1.27, 24.43], [-8.36, 3.08, 23.09], [-1.51, 1.13, 22.46], [-0.87, 2.96, 22.61], [-10.1, 1.13, 21.41], [-9.4, 2.97, 21.57], [-7.72, 0.49, 20.99]], "relaxed_positions_A": [[-7.66, 3.42, 7.08], [-6.38, 2.76, 6.86], [-6.38, 1.8, 8.08], [-7.66, 0.92, 8.1], [-7.66, 3.61, 9.42], [-6.38, 2.71, 9.41], [-6.38, 1.81, 10.68], [-7.66, 0.9, 10.68], [-7.66, 3.61, 11.95], [-6.38, 2.71, 11.95], [-6.38, 1.81, 13.23], [-7.66, 0.9, 13.23], [-7.66, 0.0, 14.51], [-6.38, 2.71, 14.51], [-6.38, 1.81, 15.78], [-7.66, 0.9, 15.78], [-7.65, 3.61, 17.06], [-6.38, 2.7, 17.05], [-6.38, 1.79, 18.36], [-7.65, 0.9, 18.36], [-7.62, 3.53, 19.62], [-6.37, 2.69, 19.55], [-5.11, 3.42, 7.08], [-3.83, 2.76, 6.86], [-3.83, 1.8, 8.08], [-5.11, 0.92, 8.1], [-5.11, 3.61, 9.42], [-3.83, 2.71, 9.41], [-3.83, 1.81, 10.68], [-5.11, 0.9, 10.68], [-5.11, 3.61, 11.95], [-3.83, 2.71, 11.95], [-3.83, 1.81, 13.23], [-5.11, 0.9, 13.23], [-5.11, 0.0, 14.51], [-3.83, 2.71, 14.51], [-3.83, 1.81, 15.78], [-5.11, 0.9, 15.78], [-5.11, 3.6, 17.06], [-3.83, 2.7, 17.06], [-3.82, 1.79, 18.35], [-5.1, 0.9, 18.36], [-5.14, 3.48, 19.54], [-3.82, 2.7, 19.58], [-2.55, 3.42, 7.08], [-1.28, 2.76, 6.86], [-1.28, 1.8, 8.08], [-2.55, 0.92, 8.1], [-2.55, 3.61, 9.42], [-1.28, 2.71, 9.41], [-1.28, 1.81, 10.68], [-2.55, 0.9, 10.68], [-2.55, 3.61, 11.95], [-1.28, 2.71, 11.95], [-1.28, 1.81, 13.23], [-2.55, 0.9, 13.23], [-2.55, 0.0, 14.51], [-1.28, 2.71, 14.51], [-1.28, 1.81, 15.78], [-2.55, 0.9, 15.78], [-2.55, 0.0, 17.06], [-1.28, 2.71, 17.05], [-1.29, 1.81, 18.37], [-2.56, 0.92, 18.36], [-2.53, 3.6, 19.64], [-1.24, 2.79, 19.59], [-0.0, 3.42, 7.08], [-8.94, 2.76, 6.86], [-8.94, 1.8, 8.08], [-0.0, 0.92, 8.1], [-10.21, 3.61, 9.42], [-8.94, 2.71, 9.41], [-8.94, 1.81, 10.68], [-10.21, 0.9, 10.68], [0.0, 3.61, 11.95], [-8.94, 2.71, 11.95], [-8.94, 1.81, 13.23], [-10.21, 0.9, 13.23], [-10.21, 0.0, 14.51], [-8.94, 2.71, 14.51], [-8.94, 1.81, 15.78], [0.0, 0.9, 15.78], [-0.0, 3.6, 17.02], [-8.93, 2.7, 17.06], [-8.92, 1.78, 18.35], [0.0, 0.94, 18.32], [-0.03, 3.47, 19.29], [-8.97, 2.76, 19.57], [-6.82, 1.59, 41.16], [-5.17, 1.59, 40.39], [-4.59, 3.4, 40.7], [-3.29, 1.59, 39.59], [-2.78, 3.39, 39.66], [-6.06, 1.59, 38.82], [-3.12, 3.39, 37.6], [-6.49, 1.59, 36.87], [-6.01, 3.4, 36.79], [-4.59, 1.59, 36.06], [-4.14, 3.39, 35.93], [-7.46, 1.6, 35.24], [-4.53, 3.38, 33.99], [-2.74, 3.4, 33.3], [-7.4, 3.39, 33.17], [-5.99, 1.59, 32.44], [-5.54, 3.39, 32.31], [-3.75, 3.41, 31.62], [-5.92, 3.38, 30.37], [-4.14, 3.4, 29.68], [-3.68, 1.59, 29.55], [-7.38, 1.59, 28.82], [-6.93, 3.39, 28.69], [-5.15, 3.41, 28.0], [-7.32, 3.38, 26.76], [-5.53, 3.4, 26.06], [-5.0, 1.63, 26.01], [-3.72, 3.43, 25.06], [-3.2, 1.62, 25.05], [-6.51, 0.1, 24.46], [-3.34, 1.83, 23.03], [-6.63, 0.19, 22.49], [-5.95, 2.03, 22.54], [-5.1, 0.3, 21.13], [-4.28, 1.95, 21.42], [-2.65, 0.77, 20.94], [-1.71, 3.4, 41.16], [-0.06, 3.4, 40.39], [-9.7, 1.59, 40.7], [-8.39, 3.4, 39.59], [-7.89, 1.59, 39.66], [-0.95, 3.4, 38.82], [-8.23, 1.59, 37.6], [-1.38, 3.4, 36.87], [-0.9, 1.59, 36.79], [-9.7, 3.4, 36.06], [-9.25, 1.59, 35.93], [-2.36, 3.41, 35.24], [-9.63, 1.58, 33.99], [-7.85, 1.59, 33.3], [-2.29, 1.59, 33.17], [-0.88, 3.4, 32.44], [-0.43, 1.59, 32.31], [-8.86, 1.6, 31.62], [-0.82, 1.58, 30.37], [-9.24, 1.59, 29.68], [-8.79, 3.39, 29.55], [-2.28, 3.4, 28.82], [-1.83, 1.59, 28.69], [-0.04, 1.6, 28.0], [-2.21, 1.58, 26.76], [-0.43, 1.59, 26.06], [-10.12, 3.36, 25.99], [-8.82, 1.55, 25.11], [-8.31, 3.37, 25.08], [-1.42, 1.31, 24.46], [-8.41, 3.13, 23.11], [-1.54, 1.12, 22.46], [-0.93, 2.98, 22.61], [-10.12, 1.15, 21.44], [-9.44, 2.98, 21.55], [-7.74, 0.5, 21.01]], "largest_force_eV_per_A": 0.18}, "notes_on_the_results": {"warnings": ["The slab of TiO₂ carries a field, by which its levels are put 0.18 eV lower at the interface than in its middle. The values are less sure for that.", "In the slab of TiO₂, the elements' potentials have shifted from the bulk's by amounts that differ by 0.33 eV, and their mean places its edges."]}, "run_times": ["structure search with the learned potential PET-MAD and D3 (160 atoms): 401 s on 16 vCPUs (AMD EPYC).", "r²SCAN+rVV10 potentials and edges of a bulk crystal in our DFT code, 2 runs (2 to 6 atoms): 5 to 7 s each on 16 vCPUs (AMD EPYC, Intel Xeon).", "HSE06 band edges of a bulk crystal in our DFT code, 2 runs (2 to 6 atoms): 6 to 8 s each on 16 vCPUs (AMD EPYC).", "r²SCAN+rVV10 relaxation of a slab in our DFT code, 3 runs (72 to 160 atoms): 52 to 467 s each on 16 vCPUs (AMD EPYC, Intel Xeon).", "r²SCAN+rVV10 single point of a slab in our DFT code, 3 runs (72 to 160 atoms): 32 to 162 s each on 16 vCPUs (AMD EPYC, Intel Xeon)."]}